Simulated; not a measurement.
{"reaction": "Zr(N(CH3)2)4 + Si(OH)(NH2)3 → Zr(OSi(NH2)3)(N(CH3)2)3 + HN(CH3)2", "site": "Si(OH)(NH2)3 stands for a silanol on nitride. The surface is silicon nitride.", "what": "Exchange. It breaks Zr–N and H–O, and makes Zr–O and H–N.", "about": "In area-selective deposition, unwanted growth often starts at a few sites or flaws of the surface that should stay bare. This is one first reaction at such a site, of a precursor, a fragment of one, an inhibitor, a co-reactant or a by-product. The second reactant is a small molecule that stands for one site of a surface, and its other groups only cap the bonds that would go on into the solid. It's free in the gas, so it lacks the solid's stiffness, crowding and neighbouring sites, and a cap that bends round and binds can set a value or a trend. Each molecule is taken as a monomer, though some dimerise, as many of Al's do. The entropies and rates are those of two free molecules, so they don't give a chance of sticking to a surface. The reaction was listed by rule, so the same pair may react faster in another way, and its molecules may never have been made. A complex may be held by a cap, and needn't be the lowest. Formulas show which atoms were joined at the start, and no multiple bonds.", "method": {"program": "PySCF 2.15.1, in Gaussian basis sets with density fitting. Elements beyond Kr have scalar-relativistic core potentials, and lighter ones no relativity.", "search": "The learned potential OrbMol-v2 searched each molecule's shapes, conformers and spins. It sought the path from random guesses with the bonds half made, and by drawing the free molecules together, and followed each saddle down on both sides. Isomers of one complex are taken to interconvert freely.", "structures": "The lowest few forms of each molecule and the lowest path's saddles were relaxed in ωB97X-D3(BJ), in def2-TZVP with def2-SVP on C and H. So were that path's intermediates, and the reactants' complex and the deepest one where the potential binds them by over 34 kJ/mol, in one whole spin. That functional also gave the harmonic vibrations (by finite differences), the dipoles, the Mayer bond orders and the Hirshfeld charges, whose free atoms are spherical, spin-restricted Hartree–Fock ones.", "energies": "Single points on those structures in def2-TZVPD, with no counterpoise correction. ωB97M-V is the main method, and each molecule has the spin that is lowest in it. Open shells are unrestricted, and so is a singlet saddle, pair's complex or molecule with a partly filled d shell, where ωB97X-D3(BJ) finds that lower. Those states were tested for stability only in that functional, from which the others start. The d⁰ molecules of Cr, Ru and Os were tested too, unless a doubt says otherwise, but are taken as open shells only where all four functionals prefer that by 8 kJ/mol or more, since exact exchange favours it. Other singlet molecules are restricted and untested. r²SCAN has no exact exchange, and usually puts barriers too low. Spin–orbit coupling is left out, but for the levels of free O, OH and halogen atoms, which are from separate first-order PBE0 runs in our DFT code.", "thermal_terms": "Ideal gases at 1 bar, of rigid rotors with unscaled harmonic vibrations, each in one conformer. The entropy of modes under about 100 cm⁻¹ is damped by Grimme's formula. All the methods share these terms.", "rates": "Transition-state theory from the free reactants over each saddle, with Eckart's tunnelling. That is in series with their meeting, as hard spheres 5 Å across, and with the products' parting, by detailed balance with such a meeting (or for a single product, with its falling apart at kT/h). They're forward rates, in the limit of high pressure, with any complex in a steady state. An error of 10 kJ/mol changes one eightfold at 300 °C. The shared entropies' error can be tenfold too, and isn't in the spread."}, "known_errors": ["Against measurements on small molecules, ωB97M-V missed three of our five marks. Its reaction enthalpies are off by 7 kJ/mol on average (8%) in 27 cases with no transition metal, which passed, and by 20 (24%) in 14 with one, which missed. Its 16 rates of abstraction are off threefold on average, which passed. Its 12 other rates are off twentyfold, and their changes between like cases by 106%, which missed. The worst are its only two of transition metals: Ti(NMe2)4 with NH3 is ten million times too slow, for no known reason, and Fe(CO)4 with H2, which changes spin, 20,000 times too fast. Its 20 activation energies are off by 7 kJ/mol (42%), which missed. In that order CCSD(T), which lacks that Ti case, is off by 6%, 16%, elevenfold, eightfold and 21%. Four more cases have no calculated rate. Nearly all the rates are of silanes and germanes, and none is of Mo, W, Ru, Rh or Ir, nor of an exchange between centres, a silylation, an addition to an oxo or a transfer of O.", "In 47 random cases with a rate, most of them small, a separate search from other random starts gave one over ten times higher in 1 (2%), by 300,000 times, and over ten times lower in 2.", "DFT refines only the potential's lowest saddle for a stage, unless that fails. ", "No site's model was checked against a measurement on a surface. So a small difference between two sites may be chance."], "molecules": {"Zr(N(CH3)2)4": {"spin": "singlet", "reacting_bonds": ["Zr–N 2.05 Å, order 0.90"], "charges_e": ["Zr +0.67"], "dipole_D": 0.02, "symmetry_number": 2}, "Si(OH)(NH2)3": {"spin": "singlet", "reacting_bonds": ["H–O 0.96 Å, order 0.94"], "dipole_D": 1.44, "symmetry_number": 1}, "Zr(OSi(NH2)3)(N(CH3)2)3": {"spin": "singlet", "reacting_bonds": ["Zr–O 2.04 Å, order 0.77"], "charges_e": ["Zr +0.69"], "dipole_D": 2.45, "symmetry_number": 1}, "HN(CH3)2": {"spin": "singlet", "reacting_bonds": ["H–N 1.01 Å, order 0.98"], "dipole_D": 1.07, "symmetry_number": 1}}, "reaction_enthalpy_at_298_K_kJ_mol": {"ωB97M-V": -93.1, "PW6B95-D3(BJ)": -91.6, "PBE0-D3(BJ)": -84.8, "r²SCAN-D4": -84.2, "range": "8.9 kJ/mol, 10% of their mean size", "signs": "agree"}, "of_which_zero_point_kJ_mol": 7.9, "reaction_entropy_at_298_K_J_mol_K": -27.3, "ωB97M-V_reaction_free_energy_at_1_bar_kJ_mol": {"100 °C": -83.1, "200 °C": -80.4, "300 °C": -77.6, "400 °C": -74.8}, "paths": [{"whole_spin": "singlet", "tries": 200, "path": "The lowest that one search found. A lower one may exist.", "another_search": "Those tries were in two searches, and the other's path is 2.7 powers of ten slower at 300 °C in ωB97M-V.", "stages": [{"no_barrier": "On the potential the free reactants can fall together into the products' complex with no barrier. ωB97X-D3(BJ) single points at 20 places on that approach, from +8 to -178 kJ/mol over those molecules in their lowest spins, show none over 4 kJ/mol, though one between two of them wouldn't show, and that functional and basis tend to bind more than ωB97M-V does."}], "lowest_complexes_found": [{"what": "the products' complex", "enthalpy_over_the_free_reactants_at_298_K_kJ_mol": {"ωB97M-V": -167.8, "PW6B95-D3(BJ)": -160.7, "PBE0-D3(BJ)": -157.8, "r²SCAN-D4": -157.1, "range": "10.7 kJ/mol, 7% of their mean size", "signs": "agree"}, "entropy_at_298_K_J_mol_K": -208.3, "parting": ["Zr–N 2.50 Å, order 0.27", "H–O 2.80 Å, order 0.00"], "forming": ["Zr–O 2.00 Å, order 0.81", "H–N 1.02 Å, order 0.94"], "charge_on_the_first_reactants_atoms_e": 0.17}, {"what": "the reactants' complex", "enthalpy_over_the_free_reactants_at_298_K_kJ_mol": {"ωB97M-V": -68.5, "PW6B95-D3(BJ)": -63.3, "PBE0-D3(BJ)": -66.2, "r²SCAN-D4": -63.7, "range": "5.2 kJ/mol, 8% of their mean size", "signs": "agree"}, "entropy_at_298_K_J_mol_K": -212.0, "parting": ["Zr–N 2.09 Å, order 0.78", "H–O 0.99 Å, order 0.88"], "forming": ["Zr–O 3.85 Å, order 0.00", "H–N 1.86 Å, order 0.07"], "other_bonds_between_the_two": ["Zr–N 2.53 Å, order 0.32"], "charge_on_the_first_reactants_atoms_e": -0.07}]}], "rates": {"caution": "Some of these results are doubtful; see the notes after them.", "no_saddle": "The methods enter only by the reaction's free energy, so their agreement says nothing of the rate's error.", "°C": [100, 200, 300, 400], "log10_rate_constant_cm3_per_molecule_and_s": {"hard spheres": [-9.6, -9.5, -9.5, -9.4]}, "ωB97M-V_log10_chance_per_collision": [0.0, 0.0, 0.0, 0.0], "ωB97M-V_limited_at_300_°C_by": "the reactants' meeting, so this is only a ceiling, and the need to line up can make the real rate far lower", "notes_on_the_results": {"caution": ["The other search's path has a saddle, whose enthalpy in ωB97M-V is -56 kJ/mol over the free reactants, and gives a log10 rate constant of -12.1 at 300 °C. The path here may go through as narrow a pass, whose entropy its ceiling leaves out, so the real rate may be as low as that."]}}, "doubts": ["Some of these results are doubtful; see the notes after them."], "notes_on_the_results": {"doubts": ["In the product the new group has bent back and binds the metal again (Zr–N 2.53 Å, order 0.28), which lowers its enthalpy and entropy. A surface may not allow that, unless it's by a neighbouring group of the site itself.", "The other search's path has a saddle, whose enthalpy in ωB97M-V is -56 kJ/mol over the free reactants, and gives a log10 rate constant of -12.1 at 300 °C. The path here may go through as narrow a pass, whose entropy its ceiling leaves out, so the real rate may be as low as that."]}, "run_times": ["search over shapes, conformers and spins, with the learned potential OrbMol-v2, 2 runs (37 to 39 atoms): 177 to 267 s each on 16 vCPUs (AMD EPYC).", "ωB97X-D3(BJ) relaxations and vibrations, and single points in four functionals, in PySCF (37 atoms): 5,723 s on 16 vCPUs (AMD EPYC).", "search over shapes, conformers and spins, with the learned potential OrbMol-v2, 2 runs (10 to 12 atoms): 25 s each on 4 vCPUs (AMD EPYC, Intel Xeon).", "ωB97X-D3(BJ) relaxations and vibrations, and single points in four functionals, in PySCF (12 atoms): 212 s on 8 vCPUs (AMD EPYC).", "ωB97X-D3(BJ) relaxations and vibrations, and single points in four functionals, in PySCF (39 atoms): 5,735 s on 32 vCPUs (Intel Xeon).", "ωB97X-D3(BJ) relaxations and vibrations, and single points in four functionals, in PySCF (10 atoms): 95 s on 4 vCPUs (AMD EPYC).", "search for a reaction's path, with the learned potential OrbMol-v2 (49 atoms): 2,019 s on 16 vCPUs (Intel Xeon).", "ωB97X-D3(BJ) saddle search and vibrations, and single points in four functionals, in PySCF (49 atoms): 17,367 s on 32 vCPUs (AMD EPYC).", "ωB97X-D3(BJ) relaxation of a complex, its vibrations, and single points in four functionals, in PySCF, 4 runs (49 atoms): 14,072 to 19,444 s each on 32 vCPUs (AMD EPYC, Intel Xeon).", "search for a reaction's path, with the learned potential OrbMol-v2 (49 atoms): 1,296 s on 32 vCPUs (Intel Xeon).", "ωB97X-D3(BJ) single points along a path, in PySCF (49 atoms): 2,281 s on 32 vCPUs (Intel Xeon)."]}